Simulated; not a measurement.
{"material": "P-6m2 WC(10-10) on I4/mmm Bi₂O₂Se(103)", "family": "metals on semiconductors and insulators", "design": {"substrate": "Bi2O2Se", "film": "WC", "fit": 1}, "method": "One abrupt interface between two stoichiometric slabs in vacuum, at 0 K, with the film strained to the substrate. Indices are on the axes of each space group's standard setting. Each crystal was relaxed beforehand in r²SCAN+rVV10 in VASP. The learned potential PET-MAD ranked its faces and endings, and with D3 chose the arrangement, and but for magnetic metals and some other magnets set the film's thinning and inner displacements and each slab's far face, which DFT holds as they are. r²SCAN+rVV10 in our DFT code (PAW, 480 eV, dipole correction) relaxed up to 6 Å on each side of the interface, and the same atoms of each slab alone, for up to three pairs of endings. The values are those of the pair with the highest work of separation less the cost of its two cuts, which is the potential's less what the bare slabs gain in DFT. Band edges are those of the unstrained bulk crystals in HSE06, plus any spin–orbit shift, lined up by the atoms' potentials in each slab's middle, and followed to the interface along any field there. The spin–orbit shifts of Bi₂O₂Se are HSE06's own, on that build. They're how far the whole zone's edges move, against the mean potential, when the coupling is turned on.", "check_against_measurements": {"summary": "The barriers were compared with published measurements on 249 pairs, whatever face was measured and with a pair's two barriers related by its measured gap, and were 0.45 eV off for electrons and 0.53 for holes (root mean square), with the largest misses on wide gaps. Their differences between two substrates under one metal beat predicting none, though for electrons only narrowly without the gaps of over 5 eV, but those between two metals on one substrate didn't: they were 0.44 eV off against 0.38, though 70% of those measured at 0.2 eV or more had the right sign. The works were compared with those of 62 pairs, mostly from liquid drops on ceramics or glass and then raised by 28% (the median by which the solid metals' calculated surface energies exceed their liquids' measured surface tensions), and were 0.76 J/m² too high on average, most of all on nitrides, SiC and diamond, and their differences were worse than predicting none (1.04 against 0.54 J/m²). The dipole is unchecked. Where two metals' barriers were calculated to differ by 0.65 eV or more, the measured difference was typically a third of that, so a ranking of metals is the calculation's, and may not hold in real contacts. The 25 electron barriers that were calculated at 0.6 eV or less, with 1.5 eV or more for holes, were 0.5 eV too low on average. About a fifth of the library was added after this comparison: most of its magnets, ordered alloys and semimetals, every crystal of over 24 atoms, and those with Pr, Nd or a noble gas. Eleven electron barriers with those metals, seven of them Cr's, were then 0.77 eV off, or 0.43 without Cr on BN, which was 2.2 eV too low. Three more were stopped unfinished.", "properties": {"electron barrier": {"bar": "missed, with an error in a change of substrate of 0.63 eV, against a bar of 0.40 and 1.31 for predicting no change", "least_change_taken_as_resolved": "0.65 eV"}, "hole barrier": {"bar": "missed, with an error in a change of substrate of 0.80 eV, against a bar of 0.40 and 1.71 for predicting no change", "least_change_taken_as_resolved": "0.8 eV"}}, "failed": {"a barrier's change between two metals on one substrate": "an error of 0.44 eV, against a bar of 0.40 and 0.38 for predicting no change", "work of separation": "an error in a change of 1.04 J/m², against a bar of 0.45 and 0.54 for predicting no change"}}, "known_limit": "Against measurements of liquid metals on crystals with a gap, this method's works of separation did worse than predicting no change. They are those of ideal, clean faces, and can be many times the measured ones, above all on diamond, SiC and nitrides. Our DFT code often warns that a k-mesh, which is shifted off Γ, lacks the crystal's symmetry. For 107 bulk crystals with that warning, the HSE06 gaps were within 0.1 eV of VASP's. Its effect on the slabs is untested.", "warnings": ["Nothing tests how far the two crystals would react in time, or whether this interface could be grown. Other faces, endings or oxygen contents can give very different values."], "caution": "Some of these results are doubtful; see the notes after them.", "substrate": {"formula": "Bi2O2Se", "space_group": "I4/mmm", "lattice_lengths_A": [3.884, 3.884, 12.224], "face": "(103)", "cells_in_the_ending": 1, "outer_planes_before_relaxing": "O, BiSe at 0.6 Å, Bi at 0.9 Å, O at 1.4 Å", "on_the_relaxed_bare_face": "each element's outermost atom lies at a depth of 0.0 Å for O, 0.6 Å for Bi and 0.8 Å for Se", "hse06_gap_eV": 0.86, "r2scan_rvv10_gap_without_spin_orbit_coupling_eV": 0.85, "spin_orbit_coupling_included": true, "bare_ionisation_energy_eV": 5.48, "bare_electron_affinity_eV": 4.62}, "film": {"formula": "WC", "space_group": "P-6m2", "lattice_lengths_A": [2.905, 2.905, 2.833], "face": "(10-10)", "cells_in_the_ending": 1, "outer_planes_before_relaxing": "C, W at 0.8 Å, C at 2.5 Å", "on_the_relaxed_bare_face": "each element's outermost atom lies at a depth of 0.0 Å for C and 0.6 Å for W", "note": "The lattice lengths are the unstrained crystal's, and the bare levels the strained film's.", "bare_work_function_eV": 5.63}, "fit": "8 cells of WC(10-10) on 2 of Bi₂O₂Se(103), with [1-213] along [010], in 65.6 Å² and 160 atoms; the film is strained by +4.3% and −4.4% in the plane and −0.1% along its normal", "values": {"electron_barrier_eV": null, "hole_barrier_eV": null, "work_of_separation_J_per_m2": 1.4, "shortest_distance_across_A": 1.4, "interface_dipole_eV": null}, "standard_errors": {"electron_barrier_eV": null, "hole_barrier_eV": null, "interface_dipole_eV": null}, "definitions": {"electron_barrier_eV": "The substrate's conduction edge less the Fermi level.", "hole_barrier_eV": "The Fermi level less the substrate's valence edge.", "work_of_separation_J_per_m2": "The energy to part the interface into two relaxed slabs, with the film still strained.", "shortest_distance_across_A": "The shortest distance between an atom of the substrate and one of the film.", "interface_dipole_eV": "How far joining raises the film's levels against the substrate's, from where a common vacuum level puts them.", "standard_errors": "Rough allowances for tied endings, a field in a slab, charge in r²SCAN's bands or a semimetal's gap on the k-mesh. They aren't statistical, and leave out the method's own error."}, "search": ["the learned potential PET-MAD, with D3's dispersion, relaxed 32 placings, and has a work of separation of 1.04 J/m² for this one", "Bi₂O₂Se ends, before relaxing and in one cell of its face, in O, BiSe at 0.6 Å, Bi at 0.9 Å, O at 1.4 Å", "WC ends, before relaxing and in one cell of its face, in C, W at 0.8 Å, C at 2.5 Å"], "other_endings": [], "bonding": "shortest distance across 1.40 Å (C–O, the film's atom first); contacts within 1.17 times their covalent radii and 0.7 Å of both atoms' shortest: C–O 1.5 per nm² at 1.40 Å, C–Se 1.5 per nm² at 1.97 Å, W–O 1.5 per nm² at 2.35 Å, C–Bi 3.0 per nm² at 2.44–2.45 Å, W–Bi 1.5 per nm² at 3.11 Å", "structure": {"cell_A": [[3.884, 0.0, 0.0], [0.0, 16.889, 0.0], [0.0, 0.0, 48.0]], "symbols": "O Bi Se Bi O O Bi Se Bi O O Bi Se Bi O O Bi Se Bi O O Bi Se Bi O O Bi Se Bi O O Bi Se Bi O O Bi Se Bi O O Bi Se Bi O O Bi Se Bi O O Bi Se Bi O O Bi Se Bi O O Bi Se Bi O O Bi Se Bi O O Bi Se Bi O O Bi Se Bi O W C W C W C W C W C W C W C W C W C W C W C W C W C W C W C W C W C W C W C W C W C W C W C W C W C W C W C W C W C W C W C W C W C W C W C W C W C W C W C W C", "substrate_atoms": 80, "positions_from_the_learned_potential_A": [[1.91, 6.69, 7.24], [1.92, 4.45, 7.77], [3.87, 1.99, 8.03], [3.8, 7.52, 8.07], [3.86, 5.38, 8.58], [1.93, 4.14, 9.96], [1.94, 1.85, 10.37], [1.97, 7.63, 10.6], [3.87, 4.98, 10.92], [3.88, 2.8, 11.38], [1.94, 1.41, 12.75], [3.88, 7.6, 13.28], [1.94, 4.96, 13.45], [3.88, 2.32, 13.62], [3.88, 0.07, 14.15], [3.88, 7.17, 15.56], [3.88, 4.92, 16.09], [1.94, 2.28, 16.26], [1.94, 8.08, 16.43], [1.94, 5.83, 16.96], [3.88, 4.49, 18.37], [3.88, 2.24, 18.91], [3.88, 8.04, 19.07], [1.94, 5.4, 19.24], [1.94, 3.15, 19.78], [3.88, 1.81, 21.18], [1.94, 8.0, 21.72], [3.88, 5.36, 21.88], [1.94, 2.72, 22.05], [1.94, 0.47, 22.59], [1.94, 7.57, 23.96], [1.93, 5.37, 24.59], [0.01, 2.58, 24.98], [1.95, 0.02, 24.78], [3.88, 6.26, 25.36], [1.95, 4.92, 26.88], [1.96, 2.76, 27.5], [0.02, 16.77, 27.93], [3.79, 6.2, 27.64], [0.02, 3.68, 28.51], [3.86, 15.13, 7.24], [3.86, 12.89, 7.77], [1.93, 10.44, 8.03], [1.86, 15.97, 8.07], [1.92, 13.82, 8.58], [3.88, 12.58, 9.96], [3.88, 10.29, 10.37], [0.03, 16.08, 10.6], [1.93, 13.43, 10.92], [1.93, 11.24, 11.38], [3.88, 9.85, 12.75], [1.94, 16.04, 13.28], [3.88, 13.4, 13.45], [1.94, 10.76, 13.62], [1.94, 8.51, 14.15], [1.94, 15.61, 15.56], [1.94, 13.36, 16.09], [3.88, 10.72, 16.26], [3.88, 16.53, 16.43], [3.88, 14.27, 16.96], [1.94, 12.93, 18.37], [1.94, 10.68, 18.91], [1.94, 16.49, 19.07], [3.88, 13.85, 19.24], [3.88, 11.59, 19.78], [1.94, 10.25, 21.18], [3.88, 16.44, 21.72], [1.94, 13.81, 21.88], [3.88, 11.17, 22.05], [3.88, 8.91, 22.59], [0.01, 16.06, 23.97], [0.02, 13.66, 24.51], [1.95, 11.15, 24.68], [3.88, 8.59, 24.86], [1.95, 14.68, 25.26], [0.02, 13.34, 26.81], [0.02, 11.27, 27.79], [1.93, 8.34, 27.27], [1.96, 14.34, 27.6], [1.96, 12.19, 28.36], [0.02, 10.17, 40.76], [1.96, 10.16, 40.02], [0.99, 9.11, 38.33], [0.99, 11.21, 37.46], [0.02, 10.16, 35.8], [1.97, 10.16, 34.95], [1.0, 9.1, 33.29], [1.0, 11.22, 32.44], [0.02, 10.12, 30.77], [1.96, 10.12, 30.13], [0.02, 14.39, 40.76], [1.96, 14.38, 40.02], [0.99, 13.33, 38.33], [0.99, 15.43, 37.46], [0.02, 14.38, 35.8], [1.97, 14.38, 34.95], [0.99, 13.32, 33.27], [0.99, 15.44, 32.43], [0.03, 14.37, 30.75], [1.97, 14.43, 30.05], [1.96, 12.28, 40.76], [0.02, 12.27, 40.02], [2.93, 11.22, 38.33], [2.93, 13.32, 37.46], [1.96, 12.27, 35.8], [0.02, 12.27, 34.95], [2.94, 11.22, 33.28], [2.93, 13.31, 32.42], [1.96, 12.26, 30.7], [0.02, 12.23, 30.03], [0.02, 1.72, 40.76], [1.96, 1.72, 40.02], [0.99, 0.66, 38.33], [0.99, 2.77, 37.46], [0.02, 1.72, 35.8], [1.97, 1.71, 34.95], [1.0, 0.66, 33.28], [0.99, 2.77, 32.45], [0.03, 1.72, 30.77], [1.97, 1.78, 30.01], [1.96, 16.5, 40.76], [0.02, 16.49, 40.02], [2.93, 15.44, 38.33], [2.93, 0.66, 37.46], [1.96, 16.49, 35.8], [0.02, 16.49, 34.95], [2.93, 15.44, 33.27], [2.94, 0.65, 32.43], [1.97, 16.5, 30.75], [0.03, 16.52, 29.93], [0.02, 5.94, 40.76], [1.96, 5.94, 40.02], [0.99, 4.89, 38.33], [0.99, 6.99, 37.46], [0.02, 5.94, 35.8], [1.97, 5.93, 34.95], [1.0, 4.88, 33.29], [1.0, 6.98, 32.46], [0.03, 5.96, 30.77], [1.96, 5.9, 30.06], [1.96, 3.83, 40.76], [0.02, 3.83, 40.02], [2.93, 2.77, 38.33], [2.93, 4.88, 37.46], [1.96, 3.83, 35.8], [0.02, 3.82, 34.95], [2.94, 2.77, 33.29], [2.94, 4.88, 32.45], [1.97, 3.84, 30.79], [0.02, 3.79, 29.92], [1.96, 8.05, 40.76], [0.02, 8.05, 40.02], [2.93, 7.0, 38.33], [2.93, 9.1, 37.46], [1.96, 8.05, 35.8], [0.02, 8.04, 34.95], [2.94, 6.99, 33.29], [2.93, 9.09, 32.47], [1.97, 8.03, 30.76], [0.02, 8.02, 30.14]], "relaxed_positions_A": [[1.91, 6.69, 7.24], [1.92, 4.45, 7.77], [3.87, 1.99, 8.03], [3.8, 7.52, 8.07], [3.86, 5.38, 8.58], [1.93, 4.14, 9.96], [1.94, 1.85, 10.37], [1.97, 7.63, 10.6], [3.87, 4.98, 10.92], [3.88, 2.8, 11.38], [1.94, 1.41, 12.75], [3.88, 7.6, 13.28], [1.94, 4.96, 13.45], [3.88, 2.32, 13.62], [3.88, 0.07, 14.15], [3.88, 7.17, 15.56], [3.88, 4.92, 16.09], [1.94, 2.28, 16.26], [1.94, 8.08, 16.43], [1.94, 5.83, 16.96], [3.88, 4.49, 18.37], [3.88, 2.24, 18.91], [3.88, 8.04, 19.07], [1.94, 5.4, 19.24], [1.94, 3.15, 19.78], [3.88, 1.81, 21.18], [1.94, 8.0, 21.72], [3.88, 5.36, 21.88], [1.94, 2.72, 22.05], [1.94, 0.47, 22.59], [1.94, 7.6, 23.97], [1.95, 5.39, 24.65], [0.01, 2.61, 25.04], [1.94, -0.03, 24.78], [3.89, 6.3, 25.37], [1.94, 4.92, 26.88], [1.94, 2.81, 27.45], [0.0, 16.77, 28.06], [3.92, 6.29, 27.73], [0.01, 3.7, 28.6], [3.86, 15.13, 7.24], [3.86, 12.89, 7.77], [1.93, 10.44, 8.03], [1.86, 15.97, 8.07], [1.92, 13.82, 8.58], [3.88, 12.58, 9.96], [3.88, 10.29, 10.37], [0.03, 16.08, 10.6], [1.93, 13.43, 10.92], [1.93, 11.24, 11.38], [3.88, 9.85, 12.75], [1.94, 16.04, 13.28], [3.88, 13.4, 13.45], [1.94, 10.76, 13.62], [1.94, 8.51, 14.15], [1.94, 15.61, 15.56], [1.94, 13.36, 16.09], [3.88, 10.72, 16.26], [3.88, 16.53, 16.43], [3.88, 14.27, 16.96], [1.94, 12.93, 18.37], [1.94, 10.68, 18.91], [1.94, 16.49, 19.07], [3.88, 13.85, 19.24], [3.88, 11.59, 19.78], [1.94, 10.25, 21.18], [3.88, 16.44, 21.72], [1.94, 13.81, 21.88], [3.88, 11.17, 22.05], [3.88, 8.91, 22.59], [0.0, 16.08, 23.97], [0.01, 13.62, 24.56], [1.94, 11.18, 24.71], [3.89, 8.57, 24.86], [1.95, 14.68, 25.25], [0.01, 13.34, 26.83], [0.0, 11.28, 27.86], [1.94, 8.35, 27.32], [1.95, 14.34, 27.66], [1.95, 12.21, 28.41], [0.01, 10.17, 40.81], [1.95, 10.17, 40.07], [0.98, 9.11, 38.38], [0.98, 11.22, 37.51], [0.01, 10.16, 35.85], [1.95, 10.16, 35.0], [0.98, 9.1, 33.33], [0.99, 11.23, 32.47], [0.0, 10.15, 30.81], [1.94, 10.13, 30.16], [0.01, 14.39, 40.81], [1.95, 14.39, 40.07], [0.98, 13.34, 38.38], [0.98, 15.44, 37.51], [0.01, 14.39, 35.85], [1.95, 14.38, 35.0], [0.98, 13.33, 33.32], [0.98, 15.45, 32.46], [0.02, 14.35, 30.8], [1.97, 14.45, 30.11], [1.95, 12.28, 40.81], [0.01, 12.28, 40.07], [2.92, 11.22, 38.38], [2.92, 13.33, 37.51], [1.95, 12.28, 35.85], [0.01, 12.27, 35.0], [2.92, 11.22, 33.33], [2.92, 13.32, 32.46], [1.95, 12.26, 30.76], [0.01, 12.28, 30.09], [0.01, 1.73, 40.81], [1.95, 1.72, 40.07], [0.98, 0.67, 38.38], [0.98, 2.77, 37.51], [0.01, 1.72, 35.85], [1.95, 1.72, 35.0], [0.98, 0.66, 33.32], [0.98, 2.77, 32.48], [0.02, 1.73, 30.81], [1.96, 1.8, 30.06], [1.95, 16.5, 40.81], [0.01, 16.5, 40.07], [2.92, 15.45, 38.38], [2.92, 0.66, 37.51], [1.95, 16.5, 35.85], [0.01, 16.49, 35.0], [2.92, 15.45, 33.32], [2.92, 0.66, 32.46], [1.96, 16.51, 30.79], [0.02, 16.54, 30.01], [0.01, 5.95, 40.81], [1.95, 5.94, 40.07], [0.98, 4.89, 38.38], [0.98, 6.99, 37.51], [0.01, 5.94, 35.85], [1.95, 5.94, 35.0], [0.98, 4.88, 33.34], [0.99, 7.0, 32.49], [0.0, 5.98, 30.82], [1.93, 5.88, 30.11], [1.95, 3.84, 40.81], [0.01, 3.83, 40.07], [2.92, 2.78, 38.38], [2.92, 4.88, 37.51], [1.95, 3.83, 35.85], [0.01, 3.83, 35.0], [2.92, 2.78, 33.33], [2.92, 4.88, 32.49], [1.95, 3.85, 30.83], [0.0, 3.81, 29.99], [1.95, 8.06, 40.81], [0.01, 8.06, 40.07], [2.92, 7.0, 38.38], [2.92, 9.11, 37.51], [1.95, 8.05, 35.85], [0.01, 8.05, 35.0], [2.92, 7.0, 33.34], [2.92, 9.1, 32.49], [1.94, 8.05, 30.8], [-0.0, 8.0, 30.13]], "largest_force_eV_per_A": 0.036}, "notes_on_the_results": {"warnings": ["The Fermi level has reached r²SCAN's own conduction band, whose carriers hold it back, so the barriers are less sure. The edges are read just behind the relaxed atoms.", "The comparison with measurements had no search of the whole zone, and took every spin–orbit shift from r²SCAN, so it doesn't test how the edges of Bi₂O₂Se are found here."], "why_null": "Values of electron_barrier_eV, hole_barrier_eV and interface_dipole_eV that aren't known to be sound are left out."}, "run_times": ["structure search with the learned potential PET-MAD and D3 (160 atoms): 349 s on 16 vCPUs (AMD EPYC).", "r²SCAN+rVV10 potentials and edges of a bulk crystal in our DFT code (5 atoms): 5 s on 16 vCPUs (AMD EPYC).", "HSE06 band edges of a bulk crystal in our DFT code (5 atoms): 6 s on 16 vCPUs (AMD EPYC).", "r²SCAN+rVV10 relaxation of a slab in our DFT code, 3 runs (80 to 160 atoms): 63 to 1,378 s each on 16 vCPUs (AMD EPYC).", "r²SCAN+rVV10 single point of a slab in our DFT code, 3 runs (80 to 160 atoms): 50 to 391 s each on 16 vCPUs (AMD EPYC).", "HSE06 band edges of Bi₂O₂Se, at listed points and over the zone, in our DFT code (5 atoms): 14 s on 16 vCPUs (AMD EPYC).", "HSE06 band edges of Bi₂O₂Se over the zone, without and with spin–orbit coupling, each started from r²SCAN, in our DFT code (5 atoms): 34 s on 16 vCPUs (Intel Xeon)."]}